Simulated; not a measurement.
{"formula": "Na3TlCl6", "space_group": "P-31c", "property": "Bader charges", "method": {"name": "r²SCAN+rVV10, with Bader's analysis of the density", "program": "our DFT code", "known_error": "In our tests on over 100 crystals, our DFT code's and VASP's mean charges of an element differed by 0.01 e in the median, and by about 0.3 e at most, in perchlorates, where our DFT code's match a calculation with all the electrons."}, "notes": ["A Bader charge is not an oxidation state: in a salt it's usually smaller, and in an alloy it also counts how the atoms share the space.", "Our own script averages the atoms' charges, and gives any maximum of the density on a bond between two like atoms of a non-metal or metalloid to those atoms.", "The values leave out spin–orbit coupling.", "The remaining notes are on the crystal's structure and ground state.", "The gap of a halide in r²SCAN+rVV10 is typically 25 to 35% too narrow, by our tests."], "structure": {"cell": {"a": 6.855, "c": 12.467}, "sites": [["Na", "2a", 0, 0, 0.25], ["Na", "4f", "1/3", "2/3", 0.5356], ["Tl", "2c", "1/3", "2/3", 0.25], ["Cl", "12i", 0.0401, 0.3529, 0.1247]], "relaxed_in": "r²SCAN+rVV10", "starting_structure": "a guess, made by putting other elements into another crystal's structure, and relaxing or resizing it with learned potentials"}, "values": {"mean_charges_e": {"Na": 0.89, "Tl": 1.39, "Cl": -0.67}, "mean_basin_volumes_Å3": {"Na": 9.3, "Tl": 17.5, "Cl": 34.1}}, "ground_state": {"method": "r²SCAN+rVV10", "program": "our DFT code", "energy_above_hull_meV_per_atom": 0, "magnetic_order": "none"}, "run_times": {"this_property": ["Our DFT code, r²SCAN+rVV10 single point with Bader charges (20 atoms, 75 k-points): 50 s on 4 vCPUs (Intel Xeon)."]}}